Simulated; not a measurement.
{"reaction": "Ti(CH3)Cl3 + CH3OH → Ti(CH3O)Cl3 + CH4", "what": "Protolysis in the gas: the CH3O of CH3OH takes the place of CH3 on Ti, and that leaves with its H.", "about": "One reaction of two uncharged molecules in the gas. The first is a precursor for atomic layer or chemical vapour deposition, a fragment of one or the product of its earlier exchanges, and the other a co-reactant, etchant, by-product or radical that it may meet. Such reactions run where doses overlap, and are only analogues of those on a surface. The reaction was listed by rule, so the same pair may react faster in another way, and its molecules may never have been made. Each is taken as a monomer, though some, such as BH3 and many of Al's, dimerise. Formulas show which atoms are joined, and no multiple bonds.", "method": {"program": "PySCF 2.15.1, in Gaussian basis sets with density fitting. Elements beyond Kr have scalar-relativistic core potentials, and lighter ones no relativity.", "search": "The learned potential OrbMol-v2 searched each molecule's shapes, conformers and spins. It sought the path from random guesses with the bonds half made, and by drawing the free molecules together, and followed each saddle down on both sides. Isomers of one complex are taken to interconvert freely.", "structures": "The lowest few forms of each molecule and the lowest path's saddles were relaxed in ωB97X-D3(BJ), in def2-TZVP with def2-SVP on C and H. So were that path's intermediates, and the reactants' complex and the deepest one where the potential binds them by over 34 kJ/mol, in one whole spin. That functional also gave the harmonic vibrations (by finite differences), the dipoles, the Mayer bond orders and the Hirshfeld charges, whose free atoms are spherical, spin-restricted Hartree–Fock ones.", "energies": "Single points on those structures in def2-TZVPD, with no counterpoise correction. ωB97M-V is the main method, and each molecule has the spin that is lowest in it. Open shells are unrestricted, and so is a singlet saddle, pair's complex or molecule with a partly filled d shell, where ωB97X-D3(BJ) finds that lower. Those states were tested for stability only in that functional, from which the others start. The d⁰ molecules of Cr, Ru and Os were tested too, unless a doubt says otherwise, but are taken as open shells only where all four functionals prefer that by 8 kJ/mol or more, since exact exchange favours it. Other singlet molecules are restricted and untested. r²SCAN has no exact exchange, and usually puts barriers too low. Spin–orbit coupling is left out, but for the levels of free O, OH and halogen atoms, which are from separate first-order PBE0 runs in our DFT code.", "CCSD(T)": "On restricted Hartree–Fock orbitals with a frozen core, in def2-TZVPP, plus MP2's change on going to def2-QZVPP. It isn't extrapolated to a complete basis. Transition metals' outer s and p shells, and the d shells of Ga to Br and In to I, are correlated in these valence bases with no counterpoise correction, which overbinds their saddles and complexes (by up to 26 kJ/mol, or 39%, in a few tests in MP2).", "thermal_terms": "Ideal gases at 1 bar, of rigid rotors with unscaled harmonic vibrations, each in one conformer. The entropy of modes under about 100 cm⁻¹ is damped by Grimme's formula. All the methods share these terms.", "rates": "Transition-state theory from the free reactants over each saddle, with Eckart's tunnelling. That is in series with their meeting, as hard spheres 5 Å across, and with the products' parting, by detailed balance with such a meeting (or for a single product, with its falling apart at kT/h). They're forward rates, in the limit of high pressure, with any complex in a steady state. An error of 10 kJ/mol changes one eightfold at 300 °C. The shared entropies' error can be tenfold too, and isn't in the spread."}, "known_errors": ["Against measurements on small molecules, ωB97M-V missed three of our five marks. Its reaction enthalpies are off by 7 kJ/mol on average (8%) in 27 cases with no transition metal, which passed, and by 20 (24%) in 14 with one, which missed. Its 16 rates of abstraction are off threefold on average, which passed. Its 12 other rates are off twentyfold, and their changes between like cases by 106%, which missed. The worst are its only two of transition metals: Ti(NMe2)4 with NH3 is ten million times too slow, for no known reason, and Fe(CO)4 with H2, which changes spin, 20,000 times too fast. Its 20 activation energies are off by 7 kJ/mol (42%), which missed. In that order CCSD(T), which lacks that Ti case, is off by 6%, 16%, elevenfold, eightfold and 21%. Four more cases have no calculated rate. Nearly all the rates are of silanes and germanes, and none is of Mo, W, Ru, Rh or Ir, nor of an exchange between centres, a silylation, an addition to an oxo or a transfer of O.", "In 47 random cases with a rate, most of them small, a separate search from other random starts gave one over ten times higher in 1 (2%), by 300,000 times, and over ten times lower in 2.", "DFT refines only the potential's lowest saddle for a stage, unless that fails. "], "molecules": {"Ti(CH3)Cl3": {"spin": "singlet", "reacting_bonds": ["Ti–C 2.01 Å, order 1.20"], "dipole_D": 1.74, "symmetry_number": 3}, "CH3OH": {"spin": "singlet", "reacting_bonds": ["H–O 0.96 Å, order 0.98"], "dipole_D": 1.78, "symmetry_number": 1}, "Ti(CH3O)Cl3": {"spin": "singlet", "reacting_bonds": ["Ti–O 1.71 Å, order 1.16"], "dipole_D": 3.96, "symmetry_number": 3}, "CH4": {"spin": "singlet", "reacting_bonds": ["H–C 1.10 Å, order 1.00"], "dipole_D": 0.0, "symmetry_number": 12}}, "reaction_enthalpy_at_298_K_kJ_mol": {"ωB97M-V": -169.9, "PW6B95-D3(BJ)": -178.2, "PBE0-D3(BJ)": -173.2, "r²SCAN-D4": -185.3, "CCSD(T)": -176.3, "range": "15.4 kJ/mol, 9% of their mean size", "signs": "agree"}, "of_which_zero_point_kJ_mol": 0.9, "reaction_entropy_at_298_K_J_mol_K": -17.7, "ωB97M-V_reaction_free_energy_at_1_bar_kJ_mol": {"100 °C": -162.3, "200 °C": -159.1, "300 °C": -155.5, "400 °C": -151.6}, "paths": [{"whole_spin": "singlet", "tries": 192, "path": "The lowest found. A lower one may exist.", "stages": [{"saddle_between": "the reactants' complex and the products' complex, by descents in DFT", "imaginary_mode_cm-1": "1332i", "enthalpy_over_the_free_reactants_at_298_K_kJ_mol": {"ωB97M-V": 39.8, "PW6B95-D3(BJ)": 33.8, "PBE0-D3(BJ)": 24.0, "r²SCAN-D4": 11.4, "CCSD(T)": 32.8, "range": "28.4 kJ/mol, 100% of their mean size", "signs": "agree"}, "of_which_zero_point_kJ_mol": -2.4, "entropy_at_298_K_J_mol_K": -165.5, "parting": ["Ti–C 2.28 Å, order 0.75", "H–O 1.20 Å, order 0.42"], "forming": ["Ti–O 1.97 Å, order 0.61", "H–C 1.39 Å, order 0.40"], "other_bonds_between_the_two": ["Ti–H 1.93 Å, order 0.16"], "charge_on_the_first_reactants_atoms_e": -0.05, "structure_Å": "Ti 0.00 0.00 0.00; C -0.80 -0.87 -1.95; H -1.76 -0.35 -2.08; H -0.98 -1.86 -1.50; H -0.38 -1.05 -2.95; Cl 0.19 2.06 0.76; Cl -2.06 -0.33 0.76; Cl 1.14 -1.46 1.12; C 1.79 1.60 -2.01; H 2.26 2.23 -1.24; H 2.53 1.34 -2.78; H 0.95 2.15 -2.46; O 1.34 0.40 -1.39; H 0.39 -0.16 -1.88"}], "lowest_complexes_found": [{"what": "the reactants' complex", "enthalpy_over_the_free_reactants_at_298_K_kJ_mol": {"ωB97M-V": -45.3, "PW6B95-D3(BJ)": -42.5, "PBE0-D3(BJ)": -40.8, "r²SCAN-D4": -43.1, "range": "4.5 kJ/mol, 10% of their mean size", "signs": "agree"}, "entropy_at_298_K_J_mol_K": -151.1, "parting": ["Ti–C 2.04 Å, order 1.19", "H–O 0.97 Å, order 0.93"], "forming": ["Ti–O 2.22 Å, order 0.30", "H–C 3.56 Å, order 0.00"], "charge_on_the_first_reactants_atoms_e": -0.22}]}], "rates": {"°C": [100, 200, 300, 400], "log10_rate_constant_cm3_per_molecule_and_s": {"ωB97M-V": [-20.2, -19.1, -18.3, -17.7], "PW6B95-D3(BJ)": [-19.3, -18.4, -17.8, -17.3], "PBE0-D3(BJ)": [-18.0, -17.4, -16.9, -16.5], "r²SCAN-D4": [-16.3, -16.0, -15.8, -15.6], "CCSD(T)": [-19.2, -18.3, -17.7, -17.2], "range": [3.9, 3.1, 2.5, 2.1]}, "ωB97M-V_log10_chance_per_collision": [-10.8, -9.8, -9.0, -8.5], "ωB97M-V_limited_at_300_°C_by": "a saddle", "ωB97M-V_tunnelling_factor_at_the_highest_saddle": [3.5, 2.1, 1.6, 1.4]}, "run_times": ["search over shapes, conformers and spins, with the learned potential OrbMol-v2, 4 runs (5 to 9 atoms): 9 to 30 s each on 4 vCPUs (AMD EPYC, Intel Xeon).", "ωB97X-D3(BJ) relaxations and vibrations, and single points in four functionals, in PySCF, 2 runs (8 to 9 atoms): 237 to 262 s each on 8 vCPUs (AMD EPYC).", "ωB97X-D3(BJ) relaxations and vibrations, and single points in four functionals, in PySCF, 2 runs (5 to 6 atoms): 15 to 31 s each on 4 vCPUs (AMD EPYC).", "search for a reaction's path, with the learned potential OrbMol-v2, 2 runs (14 atoms): 287 to 586 s each on 16 vCPUs (AMD EPYC).", "ωB97X-D3(BJ) saddle search and vibrations, and single points in four functionals, in PySCF (14 atoms): 2,276 s on 8 vCPUs (AMD EPYC).", "ωB97X-D3(BJ) relaxation of a complex, its vibrations, and single points in four functionals, in PySCF (14 atoms): 696 s on 8 vCPUs (AMD EPYC).", "CCSD(T) in a triple-zeta basis, and MP2 in that and a quadruple-zeta one, in PySCF, 2 runs (9 to 14 atoms): 741 to 2,748 s each on 16 vCPUs (AMD EPYC, Intel Xeon).", "CCSD(T) in a triple-zeta basis, and MP2 in that and a quadruple-zeta one, in PySCF (8 atoms): 796 s on 8 vCPUs (AMD EPYC).", "CCSD(T) in a triple-zeta basis, and MP2 in that and a quadruple-zeta one, in PySCF, 2 runs (5 to 6 atoms): 7 to 21 s each on 4 vCPUs (AMD EPYC)."]}